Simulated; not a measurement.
{"material": "Cmcm YGe(001) on Pmc2₁ InGaN₂(010) [wurtzite (10-10)]", "family": "metals on semiconductors and insulators", "design": {"substrate": "InGaN2", "film": "YGe", "fit": 1}, "method": "One abrupt interface between two stoichiometric slabs in vacuum, at 0 K, with the film strained to the substrate. Indices are on the axes of each space group's standard setting. Each crystal was relaxed beforehand in r²SCAN+rVV10 in VASP. The learned potential PET-MAD ranked its faces and endings, and with D3 chose the arrangement, and but for magnetic metals and some other magnets set the film's thinning and inner displacements and each slab's far face, which DFT holds as they are. r²SCAN+rVV10 in our DFT code (PAW, 480 eV, dipole correction) relaxed up to 6 Å on each side of the interface, and the same atoms of each slab alone, for up to three pairs of endings. The values are those of the pair with the highest work of separation less the cost of its two cuts, which is the potential's less what the bare slabs gain in DFT. Band edges are those of the unstrained bulk crystals in HSE06, plus any spin–orbit shift from r²SCAN in VASP, lined up by the atoms' potentials in each slab's middle, and followed to the interface along any field there.", "check_against_measurements": {"summary": "The barriers were compared with published measurements on 249 pairs, whatever face was measured and with a pair's two barriers related by its measured gap, and were 0.45 eV off for electrons and 0.53 for holes (root mean square), with the largest misses on wide gaps. Their differences between two substrates under one metal beat predicting none, though for electrons only narrowly without the gaps of over 5 eV, but those between two metals on one substrate didn't: they were 0.44 eV off against 0.38, though 70% of those measured at 0.2 eV or more had the right sign. The works were compared with those of 62 pairs, mostly from liquid drops on ceramics or glass and then raised by 28% (the median by which the solid metals' calculated surface energies exceed their liquids' measured surface tensions), and were 0.76 J/m² too high on average, most of all on nitrides, SiC and diamond, and their differences were worse than predicting none (1.04 against 0.54 J/m²). The dipole is unchecked. Where two metals' barriers were calculated to differ by 0.65 eV or more, the measured difference was typically a third of that, so a ranking of metals is the calculation's, and may not hold in real contacts. The 25 electron barriers that were calculated at 0.6 eV or less, with 1.5 eV or more for holes, were 0.5 eV too low on average. About a fifth of the library was added after this comparison: most of its magnets, ordered alloys and semimetals, every crystal of over 24 atoms, and those with Pr, Nd or a noble gas. Eleven electron barriers with those metals, seven of them Cr's, were then 0.77 eV off, or 0.43 without Cr on BN, which was 2.2 eV too low. Three more were stopped unfinished.", "properties": {"electron barrier": {"bar": "missed, with an error in a change of substrate of 0.63 eV, against a bar of 0.40 and 1.31 for predicting no change", "least_change_taken_as_resolved": "0.65 eV"}, "hole barrier": {"bar": "missed, with an error in a change of substrate of 0.80 eV, against a bar of 0.40 and 1.71 for predicting no change", "least_change_taken_as_resolved": "0.8 eV"}}, "failed": {"a barrier's change between two metals on one substrate": "an error of 0.44 eV, against a bar of 0.40 and 0.38 for predicting no change", "work of separation": "an error in a change of 1.04 J/m², against a bar of 0.45 and 0.54 for predicting no change"}}, "known_limit": "Against measurements of liquid metals on crystals with a gap, this method's works of separation did worse than predicting no change. They are those of ideal, clean faces, and can be many times the measured ones, above all on diamond, SiC and nitrides.", "warnings": ["Under this face, InGaN₂'s ordered cell has planes with unlike shares of In and Ga, where a random alloy's are alike. So its bare levels and the values belong to this ordering and ending, and needn't be the alloy's.", "InGaN₂ is a small ordered cell, which stands for a crystal whose mixed atoms are usually disordered. Its gap and band edges may differ from a random one's by a few tenths of an eV.", "Nothing tests how far the two crystals would react in time, or whether this interface could be grown. Other faces, endings or oxygen contents can give very different values."], "caution": "Some of these results are doubtful; see the notes after them.", "substrate": {"formula": "InGaN2", "space_group": "Pmc2_1", "lattice_lengths_A": [3.341, 5.848, 5.45], "face": "(010)", "cells_in_the_ending": 1, "outer_planes_before_relaxing": "InN, GaN at 1.0 Å, GaN at 2.8 Å", "on_the_relaxed_bare_face": "each element's outermost atom lies at a depth of 0.0 Å for N, 0.2 Å for In and 0.8 Å for Ga", "hse06_gap_eV": 1.59, "r2scan_rvv10_gap_without_spin_orbit_coupling_eV": 0.82, "spin_orbit_coupling_included": true, "bare_ionisation_energy_eV": 5.82, "bare_electron_affinity_eV": 4.23}, "film": {"formula": "YGe", "space_group": "Cmcm", "lattice_lengths_A": [4.276, 10.685, 3.942], "face": "(001)", "cells_in_the_ending": 1, "outer_planes_before_relaxing": "YGe, YGe at 2.0 Å", "on_the_relaxed_bare_face": "each element's outermost atom lies at a depth of 0.0 Å for Ge and 0.1 Å for Y", "note": "The lattice lengths are the unstrained crystal's, and the bare levels the strained film's.", "bare_work_function_eV": 3.36}, "fit": "3 cells of YGe(001) on 4 of InGaN₂(010), with [310] along [20-1], in 72.8 Å² and 164 atoms; the film is strained by +4.2% and +2.0% in the plane and −1.8% along its normal", "values": {"electron_barrier_eV": -0.17, "hole_barrier_eV": 1.77, "work_of_separation_J_per_m2": 2.64, "shortest_distance_across_A": 2.23, "interface_dipole_eV": -0.69}, "standard_errors": {"electron_barrier_eV": 0.2, "hole_barrier_eV": 0.2, "interface_dipole_eV": 0.2}, "definitions": {"electron_barrier_eV": "The substrate's conduction edge less the Fermi level.", "hole_barrier_eV": "The Fermi level less the substrate's valence edge.", "work_of_separation_J_per_m2": "The energy to part the interface into two relaxed slabs, with the film still strained.", "shortest_distance_across_A": "The shortest distance between an atom of the substrate and one of the film.", "interface_dipole_eV": "How far joining raises the film's levels against the substrate's, from where a common vacuum level puts them.", "standard_errors": "Rough allowances for tied endings, a field in a slab, charge in r²SCAN's bands or a semimetal's gap on the k-mesh. They aren't statistical, and leave out the method's own error."}, "search": ["the learned potential PET-MAD, with D3's dispersion, relaxed 32 placings of 2 pairs of endings, and has a work of separation of 2.70 J/m² for this one", "InGaN₂ ends, before relaxing and in one cell of its face, in InN, GaN at 1.0 Å, GaN at 2.8 Å", "YGe ends, before relaxing and in one cell of its face, in YGe, YGe at 2.0 Å", "InGaN₂'s indices are on its ordered cell's axes, and its (010) is the (10-10) face of its parent wurtzite"], "other_endings": ["in the same DFT with InGaN₂ ending in GaN, InN at 1.0 Å, which ranks 0.26 J/m² behind: electron barrier −0.27 eV, hole barrier 1.86 eV, dipole −1.33 eV and work of separation 2.43 J/m², with a bare ionisation energy of 6.56 eV for InGaN₂ and Y–N nearest across (its joined cell's furthest atom, of Y, moved 0.41 Å; less sure, for charge in r²SCAN's own bands and a negative barrier)"], "bonding": "shortest distance across 2.23 Å (Y–N, the film's atom first); contacts within 1.17 times their covalent radii and 0.7 Å of both atoms' shortest: Y–N 5.5 per nm² at 2.23–2.38 Å, Ge–In 5.5 per nm² at 2.59–2.81 Å, Y–Ga 1.4 per nm² at 2.87 Å", "structure": {"cell_A": [[6.682, 5.45, 0.0], [-6.682, 5.45, 0.0], [0.0, 0.0, 48.0]], "symbols": "In N Ga N N Ga N In In N Ga N N Ga N In In N Ga N N Ga N In In N Ga N N Ga N In In N Ga N N Ga N In In N Ga N N Ga N In In N Ga N N Ga N In In N Ga N N Ga N In In N Ga N N Ga N In In N Ga N N Ga N In In N Ga N N Ga N In In N Ga N N Ga N In In N Ga N N Ga N In In N Ga N N Ga N In In N Ga N N Ga N In In N Ga N N Ga N In Y Ge Y Ge Y Ge Y Ge Y Ge Y Ge Y Ge Y Ge Y Ge Y Ge Y Ge Y Ge Y Ge Y Ge Y Ge Y Ge Y Ge Y Ge", "substrate_atoms": 128, "positions_from_the_learned_potential_A": [[3.34, 5.25, 7.55], [3.34, 3.22, 7.32], [-1.67, 8.16, 8.16], [-1.67, 6.23, 8.36], [-1.67, 8.95, 10.01], [5.01, 5.43, 10.18], [-3.34, 6.02, 11.04], [3.34, 2.74, 11.08], [3.34, 5.45, 13.12], [3.34, 3.28, 13.18], [-1.67, 8.17, 14.09], [-1.67, 6.22, 14.19], [-1.67, 8.95, 15.87], [5.01, 5.44, 15.97], [-3.34, 6.0, 16.88], [-3.34, 8.17, 16.94], [3.34, 5.45, 18.97], [3.34, 3.28, 19.03], [-1.67, 8.17, 19.94], [-1.67, 6.22, 20.04], [-1.67, 8.95, 21.72], [5.01, 5.44, 21.82], [-3.34, 6.0, 22.73], [-3.34, 8.17, 22.79], [3.36, 5.44, 24.78], [3.35, 3.27, 24.89], [-1.64, 8.17, 25.77], [-1.65, 6.23, 25.91], [-1.64, 8.96, 27.56], [4.95, 5.46, 27.69], [-3.3, 5.99, 28.62], [3.33, 2.76, 28.59], [-0.0, 5.25, 7.55], [0.0, 3.22, 7.32], [1.67, 2.71, 8.16], [-5.01, 6.23, 8.36], [1.67, 3.5, 10.01], [1.67, 5.43, 10.18], [0.0, 0.57, 11.04], [0.0, 2.74, 11.08], [-0.0, 5.45, 13.12], [-0.0, 3.28, 13.18], [1.67, 2.72, 14.09], [-5.01, 6.22, 14.19], [1.67, 3.5, 15.87], [1.67, 5.44, 15.97], [-0.0, 0.55, 16.88], [-0.0, 2.72, 16.94], [-0.0, 5.45, 18.97], [-0.0, 3.28, 19.03], [1.67, 2.72, 19.94], [-5.01, 6.22, 20.04], [1.67, 3.5, 21.72], [1.67, 5.44, 21.82], [-0.0, 0.55, 22.73], [-0.0, 2.72, 22.79], [-0.02, 5.44, 24.78], [-0.01, 3.27, 24.89], [1.67, 2.7, 25.74], [-5.01, 6.22, 25.92], [1.67, 3.53, 27.51], [1.67, 5.49, 27.53], [-0.03, 0.54, 28.62], [0.02, 2.75, 28.59], [-0.0, 10.7, 7.55], [0.0, 8.67, 7.32], [1.67, 8.16, 8.16], [1.67, 6.23, 8.36], [1.67, 8.95, 10.01], [-5.01, 5.43, 10.18], [0.0, 6.02, 11.04], [0.0, 8.19, 11.08], [0.0, 10.9, 13.12], [-0.0, 8.73, 13.18], [1.67, 8.17, 14.09], [1.67, 6.22, 14.19], [1.67, 8.95, 15.87], [-5.01, 5.44, 15.97], [-0.0, 6.0, 16.88], [0.0, 8.17, 16.94], [0.0, 10.9, 18.97], [-0.0, 8.73, 19.03], [1.67, 8.17, 19.94], [1.67, 6.22, 20.04], [1.67, 8.95, 21.72], [-5.01, 5.44, 21.82], [-0.0, 6.0, 22.73], [0.0, 8.17, 22.79], [-0.01, 0.01, 24.82], [-0.0, 8.74, 24.87], [1.67, 8.19, 25.75], [1.67, 6.25, 25.81], [1.67, 8.95, 27.53], [-5.01, 5.43, 27.7], [0.09, 5.99, 28.7], [0.01, 8.2, 28.7], [-3.34, 5.25, 7.55], [-3.34, 3.22, 7.32], [-1.67, 2.71, 8.16], [5.01, 6.23, 8.36], [-1.67, 3.5, 10.01], [-1.67, 5.43, 10.18], [3.34, 6.02, 11.04], [-3.34, 2.74, 11.08], [-3.34, 5.45, 13.12], [-3.34, 3.28, 13.18], [-1.67, 2.72, 14.09], [5.01, 6.22, 14.19], [-1.67, 3.5, 15.87], [-1.67, 5.44, 15.97], [3.34, 6.0, 16.88], [3.34, 8.17, 16.94], [-3.34, 5.45, 18.97], [-3.34, 3.28, 19.03], [-1.67, 2.72, 19.94], [5.01, 6.22, 20.04], [-1.67, 3.5, 21.72], [-1.67, 5.44, 21.82], [3.34, 6.0, 22.73], [3.34, 8.17, 22.79], [-3.34, 5.46, 24.82], [-3.34, 3.29, 24.87], [-1.69, 2.72, 25.77], [4.99, 6.22, 25.92], [-1.69, 3.51, 27.56], [-1.61, 5.46, 27.69], [3.25, 5.99, 28.69], [-3.35, 2.75, 28.69], [-0.53, 8.13, 40.58], [-0.53, 4.76, 40.68], [1.7, 5.59, 38.71], [1.7, 8.62, 38.67], [-0.53, 8.05, 36.7], [-0.53, 5.02, 36.7], [1.7, 5.63, 34.81], [1.7, 8.64, 34.81], [-0.48, 8.06, 32.85], [-0.49, 5.07, 32.8], [1.68, 5.6, 30.42], [1.69, 8.79, 30.93], [-2.76, 2.68, 40.58], [3.93, 4.76, 40.68], [6.15, 5.59, 38.71], [-0.53, 3.17, 38.67], [-2.76, 2.6, 36.7], [3.92, 5.02, 36.7], [6.15, 5.62, 34.79], [-0.54, 3.22, 34.78], [-2.81, 2.61, 32.85], [3.88, 5.07, 32.79], [6.18, 5.62, 30.75], [-0.61, 3.22, 31.09], [1.7, 2.68, 40.58], [-4.98, 4.76, 40.68], [-2.76, 5.59, 38.71], [-2.76, 8.62, 38.67], [1.7, 2.6, 36.7], [-4.99, 5.02, 36.7], [-2.75, 5.62, 34.79], [3.93, 3.22, 34.78], [1.7, 2.65, 32.85], [-4.98, 5.09, 32.79], [-2.78, 5.62, 30.74], [-2.66, 8.68, 31.08]], "relaxed_positions_A": [[3.34, 5.25, 7.55], [3.34, 3.22, 7.32], [-1.67, 8.16, 8.16], [-1.67, 6.23, 8.36], [-1.67, 8.95, 10.01], [5.01, 5.43, 10.18], [-3.34, 6.02, 11.04], [3.34, 2.74, 11.08], [3.34, 5.45, 13.12], [3.34, 3.28, 13.18], [-1.67, 8.17, 14.09], [-1.67, 6.22, 14.19], [-1.67, 8.95, 15.87], [5.01, 5.44, 15.97], [-3.34, 6.0, 16.88], [-3.34, 8.17, 16.94], [3.34, 5.45, 18.97], [3.34, 3.28, 19.03], [-1.67, 8.17, 19.94], [-1.67, 6.22, 20.04], [-1.67, 8.95, 21.72], [5.01, 5.44, 21.82], [-3.34, 6.0, 22.73], [-3.34, 8.17, 22.79], [3.36, 5.44, 24.8], [3.35, 3.27, 24.89], [-1.64, 8.18, 25.79], [-1.65, 6.24, 25.91], [-1.64, 8.97, 27.56], [4.95, 5.47, 27.7], [-3.3, 6.01, 28.62], [3.34, 2.77, 28.62], [-0.0, 5.25, 7.55], [0.0, 3.22, 7.32], [1.67, 2.71, 8.16], [-5.01, 6.23, 8.36], [1.67, 3.5, 10.01], [1.67, 5.43, 10.18], [0.0, 0.57, 11.04], [0.0, 2.74, 11.08], [0.0, 5.45, 13.12], [0.0, 3.28, 13.18], [1.67, 2.72, 14.09], [-5.01, 6.22, 14.19], [1.67, 3.5, 15.87], [1.67, 5.44, 15.97], [0.0, 0.55, 16.88], [0.0, 2.72, 16.94], [0.0, 5.45, 18.97], [0.0, 3.28, 19.03], [1.67, 2.72, 19.94], [-5.01, 6.22, 20.04], [1.67, 3.5, 21.72], [1.67, 5.44, 21.82], [0.0, 0.55, 22.73], [0.0, 2.72, 22.79], [-0.02, 5.44, 24.79], [-0.01, 3.27, 24.89], [1.67, 2.71, 25.77], [-5.01, 6.23, 25.91], [1.67, 3.54, 27.53], [1.67, 5.5, 27.54], [-0.03, 0.56, 28.62], [0.0, 2.77, 28.62], [-0.0, 10.7, 7.55], [0.0, 8.67, 7.32], [1.67, 8.16, 8.16], [1.67, 6.23, 8.36], [1.67, 8.95, 10.01], [-5.01, 5.43, 10.18], [0.0, 6.02, 11.04], [0.0, 8.19, 11.08], [0.0, 10.9, 13.12], [0.0, 8.73, 13.18], [1.67, 8.17, 14.09], [1.67, 6.22, 14.19], [1.67, 8.95, 15.87], [-5.01, 5.44, 15.97], [0.0, 6.0, 16.88], [0.0, 8.17, 16.94], [0.0, 10.9, 18.97], [0.0, 8.73, 19.03], [1.67, 8.17, 19.94], [1.67, 6.22, 20.04], [1.67, 8.95, 21.72], [-5.01, 5.44, 21.82], [0.0, 6.0, 22.73], [0.0, 8.17, 22.79], [-0.0, 0.02, 24.84], [-0.0, 8.75, 24.86], [1.67, 8.21, 25.76], [1.67, 6.26, 25.81], [1.67, 8.97, 27.51], [-5.01, 5.45, 27.71], [0.09, 6.01, 28.68], [0.03, 8.22, 28.7], [-3.34, 5.25, 7.55], [-3.34, 3.22, 7.32], [-1.67, 2.71, 8.16], [5.01, 6.23, 8.36], [-1.67, 3.5, 10.01], [-1.67, 5.43, 10.18], [3.34, 6.02, 11.04], [-3.34, 2.74, 11.08], [-3.34, 5.45, 13.12], [-3.34, 3.28, 13.18], [-1.67, 2.72, 14.09], [5.01, 6.22, 14.19], [-1.67, 3.5, 15.87], [-1.67, 5.44, 15.97], [3.34, 6.0, 16.88], [3.34, 8.17, 16.94], [-3.34, 5.45, 18.97], [-3.34, 3.28, 19.03], [-1.67, 2.72, 19.94], [5.01, 6.22, 20.04], [-1.67, 3.5, 21.72], [-1.67, 5.44, 21.82], [3.34, 6.0, 22.73], [3.34, 8.17, 22.79], [-3.33, 5.47, 24.84], [-3.34, 3.3, 24.86], [-1.69, 2.73, 25.79], [4.99, 6.24, 25.91], [-1.7, 3.52, 27.56], [-1.61, 5.48, 27.7], [3.25, 6.01, 28.67], [-3.37, 2.77, 28.7], [-0.53, 8.17, 40.62], [-0.53, 4.79, 40.72], [1.69, 5.63, 38.75], [1.69, 8.66, 38.71], [-0.53, 8.09, 36.74], [-0.54, 5.06, 36.74], [1.69, 5.59, 34.81], [1.69, 8.57, 34.86], [-0.49, 7.99, 32.9], [-0.49, 4.99, 32.82], [1.68, 5.62, 30.41], [1.69, 8.71, 30.92], [-2.76, 2.72, 40.62], [3.93, 4.79, 40.72], [6.15, 5.63, 38.75], [-0.53, 3.21, 38.71], [-2.76, 2.64, 36.74], [3.92, 5.06, 36.74], [6.14, 5.58, 34.82], [-0.54, 3.15, 34.82], [-2.81, 2.54, 32.9], [3.87, 4.99, 32.82], [6.19, 5.59, 30.76], [-0.63, 3.17, 31.11], [1.69, 2.72, 40.62], [-4.98, 4.79, 40.72], [-2.76, 5.63, 38.75], [-2.76, 8.66, 38.71], [1.7, 2.64, 36.74], [-4.99, 5.06, 36.74], [-2.76, 5.59, 34.82], [3.93, 3.15, 34.83], [1.7, 2.59, 32.88], [-4.99, 5.0, 32.8], [-2.8, 5.59, 30.75], [-2.66, 8.62, 31.1]], "largest_force_eV_per_A": 0.042}, "notes_on_the_results": {"warnings": ["The Fermi level has reached r²SCAN's own conduction band, whose carriers hold it back, so the barriers are less sure. The edges are read just behind the relaxed atoms.", "A negative barrier's size isn't reliable, since the edges were corrected after the charge had settled, and the k-mesh misses the band's extremum. It means that there is little or no barrier, and that the other is about the gap."]}, "run_times": ["structure search with the learned potential PET-MAD and D3 (164 atoms): 284 s on 16 vCPUs (AMD EPYC).", "r²SCAN+rVV10 potentials and edges of a bulk crystal in our DFT code (8 atoms): 4 s on 16 vCPUs (AMD EPYC).", "HSE06 band edges of a bulk crystal in our DFT code (8 atoms): 22 s on 16 vCPUs (AMD EPYC).", "r²SCAN+rVV10 relaxation of a slab in our DFT code, 5 runs (36 to 164 atoms): 50 to 306 s each on 16 vCPUs (AMD EPYC, Intel Xeon).", "r²SCAN+rVV10 single point of a slab in our DFT code, 2 runs (164 atoms): 141 to 194 s each on 60 vCPUs (AMD EPYC, Intel Xeon).", "r²SCAN+rVV10 single point of a slab in our DFT code, 3 runs (36 to 128 atoms): 21 to 184 s each on 16 vCPUs (AMD EPYC)."]}